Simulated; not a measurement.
{"material": "I4/mmm Bi₂O₂Se(112) on P4/nbm BaAl₂Te₄(100)", "family": "junctions of semiconductors and insulators", "design": {"substrate": "BaAl2Te4", "film": "Bi2O2Se", "fit": 1}, "method": "One abrupt interface between two stoichiometric slabs in vacuum, at 0 K, with the film strained to the substrate. Indices are on the axes of each space group's standard setting. Each crystal was relaxed beforehand in r²SCAN+rVV10 in VASP. The learned potential PET-MAD ranked its faces and endings, and with D3 chose the arrangement, and but for magnetic metals and some other magnets set the film's thinning and inner displacements and each slab's far face, which DFT holds as they are. r²SCAN+rVV10 in our DFT code (PAW, 480 eV, dipole correction) relaxed up to 6 Å on each side of the interface, and the same atoms of each slab alone, for up to three pairs of endings. The values are those of the pair with the highest work of separation less the cost of its two cuts, which is the potential's less what the bare slabs gain in DFT. Band edges are those of the unstrained bulk crystals in HSE06, plus any spin–orbit shift, lined up by the atoms' potentials in each slab's middle, and followed to the interface along any field there. The spin–orbit shifts of Bi₂O₂Se are HSE06's own, on that build. They're how far the whole zone's edges move, against the mean potential, when the coupling is turned on. The spin–orbit shifts of BaAl₂Te₄ are from r²SCAN in VASP.", "check_against_measurements": {"summary": "The valence offsets were compared with published measurements on 103 pairs, whatever face was measured, and the conduction offsets on 40, many of them derived from measured gaps. They were 0.91 and 0.93 eV off (root mean square). Half of the valence offsets were within 0.38 eV, but 19 missed by over 1 eV, and the worst by 3.9 eV. Sorted afterwards, those with a face that is said to be made neutral by a partly filled plane, or with a warning of a field, did no better than predicting no change, and those with a gap of over 6 eV were about 1.2 eV off. The work and the dipole are unchecked. About a fifth of the library was added after this comparison: most of its magnets, ordered alloys and semimetals, every crystal of over 24 atoms, and those with Pr, Nd or a noble gas.", "properties": {"valence offset": {"bar": "missed, with a mean error in a change of 0.92 eV, against a bar of 0.35 and 1.76 for predicting no change", "least_change_taken_as_resolved": "0.95 eV"}, "conduction offset": {"bar": "missed, with a mean error in a change of 0.70 eV, against a bar of 0.35 and 1.42 for predicting no change", "least_change_taken_as_resolved": "0.95 eV"}}}, "known_limit": "Our DFT code often warns that a k-mesh, which is shifted off Γ, lacks the crystal's symmetry. For 107 bulk crystals with that warning, the HSE06 gaps were within 0.1 eV of VASP's. Its effect on the slabs is untested.", "warnings": ["Nothing tests how far the two crystals would react in time, or whether this interface could be grown. Other faces, endings or oxygen contents can give very different values."], "caution": "Some of these results are doubtful; see the notes after them.", "substrate": {"formula": "BaAl2Te4", "space_group": "P4/nbm", "lattice_lengths_A": [8.543, 8.543, 6.718], "face": "(100)", "cells_in_the_ending": 1, "outer_planes_before_relaxing": "Te₂, BaAl₂ at 1.4 Å, Te₂ at 2.9 Å", "on_the_relaxed_bare_face": "each element's outermost atom lies at a depth of 0.0 Å for Te, 1.4 Å for Al and 1.6 Å for Ba", "hse06_gap_eV": 2.01, "r2scan_rvv10_gap_without_spin_orbit_coupling_eV": 1.94, "spin_orbit_coupling_included": true, "bare_ionisation_energy_eV": 5.72, "bare_electron_affinity_eV": 3.7}, "film": {"formula": "Bi2O2Se", "space_group": "I4/mmm", "lattice_lengths_A": [3.884, 3.884, 12.224], "face": "(112)", "cells_in_the_ending": 1, "outer_planes_before_relaxing": "Bi, O₂Se at 0.7 Å, Bi at 1.5 Å, Bi at 2.5 Å", "on_the_relaxed_bare_face": "each element's outermost atom lies at a depth of 0.0 Å for Bi, 0.3 Å for O and 0.4 Å for Se", "note": "The lattice lengths are the unstrained crystal's, and the bare levels the strained film's.", "hse06_gap_eV": 0.86, "r2scan_rvv10_gap_without_spin_orbit_coupling_eV": 0.85, "spin_orbit_coupling_included": true, "bare_ionisation_energy_eV": 5.29, "bare_electron_affinity_eV": 4.44}, "fit": "3 cells of Bi₂O₂Se(112) on 2 of BaAl₂Te₄(100), with [11-1] along [001], in 114.8 Å² and 205 atoms; the film is strained by +3.7% and +0.2% in the plane and −1.3% along its normal", "values": {"valence_offset_eV": 0.1, "conduction_offset_eV": -1.06, "work_of_separation_J_per_m2": 0.24, "shortest_distance_across_A": 3.13, "interface_dipole_eV": -0.32, "alignment": "between types I and II, as the two valence edges are nearly level"}, "standard_errors": {}, "definitions": {"valence_offset_eV": "The film's valence edge less the substrate's.", "conduction_offset_eV": "The film's conduction edge less the substrate's.", "work_of_separation_J_per_m2": "The energy to part the interface into two relaxed slabs, with the film still strained.", "shortest_distance_across_A": "The shortest distance between an atom of the substrate and one of the film.", "interface_dipole_eV": "How far joining raises the film's levels against the substrate's, from where a common vacuum level puts them."}, "search": ["the learned potential PET-MAD, with D3's dispersion, relaxed 32 placings, and has a work of separation of 0.25 J/m² for this one", "BaAl₂Te₄ ends, before relaxing and in one cell of its face, in Te₂, BaAl₂ at 1.4 Å, Te₂ at 2.9 Å", "Bi₂O₂Se ends, before relaxing and in one cell of its face, in Bi, O₂Se at 0.7 Å, Bi at 1.5 Å, Bi at 2.5 Å"], "other_endings": [], "bonding": "shortest distance across 3.13 Å (Bi–Te, the film's atom first); contacts within 1.17 times their covalent radii and 0.7 Å of both atoms' shortest: Bi–Te 0.9 per nm² at 3.13 Å, Se–Ba 0.9 per nm² at 3.60 Å", "structure": {"cell_A": [[6.718, 0.0, 0.0], [0.0, 17.086, 0.0], [0.0, 0.0, 56.0]], "symbols": "Te Te Ba Al Al Te Te Te Te Ba Al Al Te Te Te Te Ba Al Al Te Te Te Te Ba Al Al Te Te Te Te Ba Al Al Te Te Te Te Ba Al Al Te Te Te Te Ba Al Al Te Te Te Te Ba Al Al Te Te Te Te Ba Al Al Te Te Te Te Ba Al Al Te Te Bi O O Se Bi Bi O O Se Bi Bi O O Se Bi Bi O O Se Bi Bi O O Se Bi Bi O O Se Bi Bi O O Se Bi Bi O O Se Bi Bi O O Se Bi Bi O O Se Bi Bi O O Se Bi Bi O O Se Bi Bi O O Se Bi Bi O O Se Bi Bi O O Se Bi Bi O O Se Bi Bi O O Se Bi Bi O O Se Bi Bi O O Se Bi Bi O O Se Bi Bi O O Se Bi Bi O O Se Bi Bi O O Se Bi Bi O O Se Bi Bi O O Se Bi Bi O O Se Bi Bi O O Se Bi", "substrate_atoms": 70, "positions_from_the_learned_potential_A": [[5.04, 5.76, 6.57], [1.68, 2.79, 6.57], [6.72, 17.09, 8.18], [6.72, 4.27, 7.93], [3.36, 4.28, 7.96], [1.68, 5.7, 9.41], [5.04, 2.84, 9.41], [5.03, 7.1, 10.88], [1.69, 1.44, 10.88], [0.0, 4.27, 12.3], [0.0, 0.0, 12.3], [3.36, 0.0, 12.3], [1.69, 7.11, 13.74], [5.03, 1.44, 13.74], [5.03, 5.71, 15.14], [1.69, 2.84, 15.14], [0.0, 0.0, 16.58], [0.0, 4.27, 16.58], [3.36, 4.27, 16.58], [1.69, 5.71, 18.01], [5.03, 2.84, 18.01], [5.03, 7.11, 19.41], [1.69, 1.44, 19.41], [0.0, 4.27, 20.85], [0.0, 0.0, 20.85], [3.36, 0.0, 20.85], [1.69, 7.11, 22.28], [5.03, 1.41, 22.31], [5.01, 5.74, 23.65], [1.62, 2.81, 23.76], [6.62, 0.06, 25.34], [6.67, 4.32, 25.15], [3.31, 4.33, 25.09], [1.66, 5.78, 26.51], [4.95, 2.89, 26.55], [5.04, 14.3, 6.57], [1.68, 11.33, 6.57], [6.72, 8.54, 8.18], [6.72, 12.82, 7.93], [3.36, 12.82, 7.96], [1.68, 14.25, 9.41], [5.04, 11.39, 9.41], [5.03, 15.64, 10.88], [1.69, 9.99, 10.88], [0.0, 12.81, 12.3], [0.0, 8.54, 12.3], [3.36, 8.54, 12.3], [1.69, 15.65, 13.74], [5.03, 9.98, 13.74], [5.03, 14.25, 15.14], [1.69, 11.38, 15.14], [0.0, 8.54, 16.58], [0.0, 12.81, 16.58], [3.36, 12.81, 16.58], [1.69, 14.25, 18.01], [5.03, 11.38, 18.01], [5.03, 15.65, 19.41], [1.69, 9.98, 19.41], [0.0, 12.81, 20.85], [0.0, 8.54, 20.85], [3.36, 8.54, 20.85], [1.67, 15.69, 22.31], [5.03, 9.98, 22.28], [5.11, 14.26, 23.65], [1.69, 11.26, 23.64], [6.66, 8.51, 25.02], [0.03, 12.76, 25.07], [3.48, 12.67, 24.94], [1.85, 14.36, 26.13], [5.09, 11.38, 26.54], [0.58, 2.97, 49.43], [5.59, 4.3, 49.13], [5.6, 1.64, 49.13], [1.96, 5.82, 49.08], [3.96, 2.97, 48.47], [6.11, 5.82, 47.6], [4.3, 1.58, 46.75], [4.3, 4.35, 46.74], [0.96, 2.97, 46.74], [2.67, 5.82, 46.06], [4.9, 2.97, 44.97], [3.19, 4.39, 44.25], [3.19, 1.55, 44.25], [6.55, 5.81, 44.25], [1.5, 2.98, 43.53], [3.77, 5.81, 42.49], [2.06, 1.54, 41.78], [2.06, 4.4, 41.78], [5.42, 2.97, 41.78], [0.37, 5.83, 41.05], [2.64, 2.97, 40.02], [0.93, 4.39, 39.3], [0.93, 1.55, 39.3], [4.29, 5.81, 39.3], [5.96, 2.98, 38.58], [1.51, 5.81, 37.55], [6.52, 1.54, 36.83], [6.52, 4.4, 36.83], [3.17, 2.97, 36.83], [4.83, 5.83, 36.11], [0.38, 2.97, 35.07], [5.39, 4.39, 34.36], [5.39, 1.55, 34.36], [2.04, 5.81, 34.36], [3.74, 3.01, 33.65], [5.95, 5.82, 32.48], [4.28, 1.54, 31.84], [4.3, 4.36, 31.87], [0.88, 2.92, 31.81], [2.52, 5.81, 31.04], [4.67, 2.98, 30.1], [3.02, 4.32, 29.49], [3.02, 1.66, 29.44], [6.7, 0.09, 29.03], [1.33, 3.0, 29.1], [0.58, 8.67, 49.43], [5.59, 9.99, 49.13], [5.6, 7.34, 49.13], [1.96, 11.51, 49.08], [3.96, 8.67, 48.47], [6.11, 11.51, 47.6], [4.3, 7.28, 46.75], [4.3, 10.05, 46.74], [0.96, 8.66, 46.74], [2.67, 11.52, 46.06], [4.9, 8.66, 44.97], [3.19, 10.08, 44.25], [3.19, 7.25, 44.25], [6.55, 11.51, 44.25], [1.5, 8.68, 43.53], [3.77, 11.51, 42.49], [2.06, 7.24, 41.78], [2.06, 10.09, 41.78], [5.42, 8.66, 41.78], [0.37, 11.53, 41.05], [2.64, 8.66, 40.02], [0.93, 10.08, 39.3], [0.93, 7.25, 39.3], [4.29, 11.51, 39.3], [5.96, 8.68, 38.58], [1.51, 11.51, 37.55], [6.52, 7.24, 36.83], [6.52, 10.09, 36.83], [3.17, 8.66, 36.83], [4.83, 11.53, 36.11], [0.38, 8.66, 35.07], [5.39, 10.08, 34.36], [5.39, 7.25, 34.36], [2.04, 11.51, 34.36], [3.76, 8.68, 33.66], [5.96, 11.54, 32.53], [4.3, 7.27, 31.86], [4.33, 10.04, 31.86], [0.92, 8.64, 31.87], [2.51, 11.53, 31.02], [4.65, 8.66, 30.14], [3.01, 10.0, 29.48], [3.0, 7.33, 29.49], [6.56, 5.83, 29.59], [1.31, 8.66, 29.2], [0.58, 14.36, 49.43], [5.59, 15.69, 49.13], [5.6, 13.03, 49.13], [1.96, 0.12, 49.08], [3.96, 14.36, 48.47], [6.11, 0.12, 47.6], [4.3, 12.97, 46.75], [4.3, 15.74, 46.74], [0.96, 14.36, 46.74], [2.67, 0.13, 46.06], [4.9, 14.36, 44.97], [3.19, 15.78, 44.25], [3.19, 12.94, 44.25], [6.55, 0.12, 44.25], [1.5, 14.37, 43.53], [3.77, 0.12, 42.49], [2.06, 12.93, 41.78], [2.06, 15.79, 41.78], [5.42, 14.36, 41.78], [0.37, 0.14, 41.05], [2.64, 14.36, 40.02], [0.93, 15.78, 39.3], [0.93, 12.94, 39.3], [4.29, 0.12, 39.3], [5.96, 14.37, 38.58], [1.51, 0.12, 37.55], [6.52, 12.93, 36.83], [6.52, 15.79, 36.83], [3.17, 14.36, 36.83], [4.83, 0.14, 36.11], [0.38, 14.36, 35.07], [5.39, 15.78, 34.36], [5.39, 12.94, 34.36], [2.04, 0.12, 34.36], [3.71, 14.34, 33.65], [5.92, 0.09, 32.59], [4.32, 12.99, 31.87], [4.27, 15.78, 31.85], [0.88, 14.39, 31.98], [2.53, 0.16, 30.99], [4.64, 14.38, 30.13], [3.0, 15.69, 29.47], [3.0, 13.04, 29.51], [6.67, 11.48, 29.59], [1.28, 14.39, 29.19]], "relaxed_positions_A": [[5.04, 5.76, 6.57], [1.68, 2.79, 6.57], [6.72, 17.09, 8.18], [6.72, 4.27, 7.93], [3.36, 4.28, 7.96], [1.68, 5.7, 9.41], [5.04, 2.84, 9.41], [5.03, 7.1, 10.88], [1.69, 1.44, 10.88], [0.0, 4.27, 12.3], [0.0, 0.0, 12.3], [3.36, 0.0, 12.3], [1.69, 7.11, 13.74], [5.03, 1.44, 13.74], [5.03, 5.71, 15.14], [1.69, 2.84, 15.14], [0.0, 0.0, 16.58], [0.0, 4.27, 16.58], [3.36, 4.27, 16.58], [1.69, 5.71, 18.01], [5.03, 2.84, 18.01], [5.03, 7.11, 19.41], [1.69, 1.44, 19.41], [0.0, 4.27, 20.85], [0.0, 0.0, 20.85], [3.36, 0.0, 20.85], [1.69, 7.1, 22.27], [5.03, 1.41, 22.31], [5.01, 5.73, 23.63], [1.62, 2.79, 23.77], [6.6, 0.06, 25.41], [6.68, 4.33, 25.15], [3.31, 4.33, 25.07], [1.68, 5.78, 26.5], [4.95, 2.93, 26.56], [5.04, 14.3, 6.57], [1.68, 11.33, 6.57], [6.72, 8.54, 8.18], [6.72, 12.82, 7.93], [3.36, 12.82, 7.96], [1.68, 14.25, 9.41], [5.04, 11.39, 9.41], [5.03, 15.64, 10.88], [1.69, 9.99, 10.88], [0.0, 12.81, 12.3], [0.0, 8.54, 12.3], [3.36, 8.54, 12.3], [1.69, 15.65, 13.74], [5.03, 9.98, 13.74], [5.03, 14.25, 15.14], [1.69, 11.38, 15.14], [0.0, 8.54, 16.58], [0.0, 12.81, 16.58], [3.36, 12.81, 16.58], [1.69, 14.25, 18.01], [5.03, 11.38, 18.01], [5.03, 15.65, 19.41], [1.69, 9.98, 19.41], [0.0, 12.81, 20.85], [0.0, 8.54, 20.85], [3.36, 8.54, 20.85], [1.68, 15.69, 22.3], [5.02, 9.99, 22.26], [5.11, 14.26, 23.64], [1.68, 11.26, 23.63], [6.66, 8.51, 24.99], [0.03, 12.76, 25.07], [3.49, 12.66, 24.93], [1.86, 14.34, 26.14], [5.07, 11.37, 26.52], [0.57, 2.97, 49.46], [5.59, 4.3, 49.16], [5.59, 1.65, 49.16], [1.95, 5.82, 49.1], [3.95, 2.98, 48.49], [6.1, 5.82, 47.63], [4.29, 1.59, 46.77], [4.29, 4.36, 46.77], [0.96, 2.97, 46.77], [2.67, 5.82, 46.09], [4.89, 2.97, 44.99], [3.18, 4.39, 44.28], [3.18, 1.56, 44.28], [6.54, 5.82, 44.28], [1.49, 2.99, 43.55], [3.76, 5.82, 42.52], [2.06, 1.55, 41.8], [2.06, 4.4, 41.8], [5.42, 2.97, 41.81], [0.36, 5.83, 41.08], [2.63, 2.97, 40.05], [0.93, 4.39, 39.33], [0.93, 1.56, 39.33], [4.29, 5.82, 39.33], [5.95, 2.99, 38.61], [1.5, 5.82, 37.57], [6.52, 1.55, 36.86], [6.52, 4.4, 36.86], [3.16, 2.97, 36.86], [4.82, 5.83, 36.13], [0.37, 2.97, 35.1], [5.39, 4.39, 34.38], [5.39, 1.56, 34.38], [2.03, 5.82, 34.38], [3.74, 3.02, 33.67], [5.94, 5.82, 32.51], [4.28, 1.54, 31.85], [4.3, 4.35, 31.89], [0.88, 2.93, 31.81], [2.53, 5.81, 31.04], [4.67, 2.97, 30.12], [3.03, 4.32, 29.51], [3.02, 1.65, 29.45], [6.68, 0.12, 29.01], [1.35, 3.0, 29.09], [0.57, 8.67, 49.46], [5.59, 10.0, 49.16], [5.59, 7.34, 49.16], [1.95, 11.52, 49.1], [3.95, 8.67, 48.49], [6.1, 11.52, 47.63], [4.29, 7.28, 46.77], [4.29, 10.05, 46.77], [0.96, 8.66, 46.77], [2.67, 11.52, 46.09], [4.89, 8.66, 44.99], [3.18, 10.09, 44.28], [3.18, 7.25, 44.28], [6.54, 11.51, 44.28], [1.49, 8.68, 43.55], [3.76, 11.51, 42.52], [2.06, 7.24, 41.8], [2.06, 10.1, 41.8], [5.42, 8.67, 41.81], [0.36, 11.53, 41.08], [2.63, 8.66, 40.05], [0.93, 10.09, 39.33], [0.93, 7.25, 39.33], [4.29, 11.51, 39.33], [5.95, 8.68, 38.61], [1.5, 11.51, 37.57], [6.52, 7.24, 36.86], [6.52, 10.1, 36.86], [3.16, 8.67, 36.86], [4.82, 11.53, 36.13], [0.37, 8.66, 35.1], [5.39, 10.09, 34.38], [5.39, 7.25, 34.38], [2.03, 11.51, 34.38], [3.76, 8.68, 33.69], [5.95, 11.54, 32.56], [4.3, 7.27, 31.88], [4.33, 10.03, 31.88], [0.9, 8.64, 31.88], [2.51, 11.53, 31.02], [4.66, 8.67, 30.18], [3.0, 9.99, 29.49], [3.0, 7.34, 29.5], [6.54, 5.83, 29.6], [1.31, 8.66, 29.21], [0.57, 14.37, 49.46], [5.59, 15.69, 49.16], [5.59, 13.04, 49.16], [1.95, 0.12, 49.1], [3.95, 14.37, 48.49], [6.1, 0.13, 47.63], [4.29, 12.98, 46.77], [4.29, 15.75, 46.77], [0.96, 14.36, 46.77], [2.67, 0.13, 46.09], [4.89, 14.36, 44.99], [3.18, 15.78, 44.28], [3.18, 12.95, 44.28], [6.54, 0.12, 44.28], [1.49, 14.38, 43.55], [3.76, 0.12, 42.52], [2.06, 12.94, 41.8], [2.06, 15.79, 41.8], [5.42, 14.36, 41.81], [0.36, 0.14, 41.08], [2.63, 14.36, 40.05], [0.93, 15.78, 39.33], [0.93, 12.95, 39.33], [4.29, 0.12, 39.33], [5.95, 14.38, 38.61], [1.5, 0.12, 37.57], [6.52, 12.94, 36.86], [6.52, 15.79, 36.86], [3.16, 14.36, 36.86], [4.82, 0.14, 36.13], [0.37, 14.36, 35.1], [5.39, 15.78, 34.38], [5.39, 12.95, 34.38], [2.03, 0.12, 34.38], [3.72, 14.33, 33.67], [5.91, 0.1, 32.63], [4.33, 13.01, 31.89], [4.27, 15.79, 31.86], [0.87, 14.4, 32.0], [2.54, 0.16, 31.02], [4.63, 14.38, 30.15], [3.0, 15.7, 29.49], [3.0, 13.05, 29.53], [6.68, 11.5, 29.63], [1.27, 14.41, 29.21]], "largest_force_eV_per_A": 0.025}, "notes_on_the_results": {"warnings": ["The comparison with measurements had no search of the whole zone, and took every spin–orbit shift from r²SCAN, so it doesn't test how the edges of Bi₂O₂Se are found here."]}, "run_times": ["structure search with the learned potential PET-MAD and D3 (205 atoms): 654 s on 16 vCPUs (AMD EPYC).", "r²SCAN+rVV10 potentials and edges of a bulk crystal in our DFT code, 2 runs (5 to 14 atoms): 5 to 7 s each on 16 vCPUs (AMD EPYC).", "HSE06 band edges of a bulk crystal in our DFT code, 2 runs (5 to 14 atoms): 6 to 13 s each on 16 vCPUs (AMD EPYC, Intel Xeon).", "r²SCAN+rVV10 relaxation of a slab in our DFT code (205 atoms): 794 s on 60 vCPUs (Intel Xeon).", "r²SCAN+rVV10 single point of a slab in our DFT code (205 atoms): 309 s on 60 vCPUs (Intel Xeon).", "r²SCAN+rVV10 relaxation of a slab in our DFT code, 2 runs (70 to 135 atoms): 145 to 529 s each on 16 vCPUs (Intel Xeon).", "r²SCAN+rVV10 single point of a slab in our DFT code, 2 runs (70 to 135 atoms): 95 to 225 s each on 16 vCPUs (Intel Xeon).", "HSE06 band edges of BaAl₂Te₄, at listed points and over the zone, in our DFT code (14 atoms): 21 s on 16 vCPUs (AMD EPYC).", "HSE06 band edges of Bi₂O₂Se, at listed points and over the zone, in our DFT code (5 atoms): 14 s on 16 vCPUs (AMD EPYC).", "HSE06 band edges of Bi₂O₂Se over the zone, without and with spin–orbit coupling, each started from r²SCAN, in our DFT code (5 atoms): 34 s on 16 vCPUs (Intel Xeon)."]}